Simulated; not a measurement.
{"subject": "Diffusion of O along the coincidence interface of Cu(111) with bcc Ta(110)", "series": ["Solutes and the host's own atoms diffusing along the coincidence interface of Cu(111) with bcc Ta(110), in which the moving element changes", "Diffusion of O along interfaces of Cu (fcc), in which the liner or cap changes"], "method": "Plane-wave PAW r²SCAN, at a cutoff of 540 eV, with no spin–orbit coupling, zero-point energy, tunnelling or entropy. The periodic cell has 138 sites and one defect, 8.8 Å from its images. Its size is fixed, as are the atoms at its second interface, 14.7 Å away through the Cu and 9.3 Å on the other side. The perfect crystal's cell has 108 sites, and meshes that are about as dense. A learned potential proposed the defect's forms and the hops between them, some of several atoms at once, from 4.5 Å into the Cu, where heights are negative, to 1.0 Å beyond the interface. The guest wasn't tried on the sites of the Ta or inside that, where it may lie lower. An optimiser of ours then relaxed on r²SCAN's forces the forms that might be lowest, and the forms and saddles of the lowest routes, aiming at 0.03 eV/Å, on 5 k-points and with a Gaussian smearing of 0.25 eV. Those runs had no spin. Hops in which atoms pass from site to site in a ring round the cell were left out. Each relaxed hop was traced from end to end, in steps that move no atom by more than about 1 Å, so a short one may have no points but its ends and its top. No frequencies were calculated. Each energy is a single point on 31 k-points, with a search for lower electronic states, extrapolated from a smearing of 0.15 eV. There the program solves a few k-points and interpolates to the rest, and the search's trials take a coarser mesh. The other methods are such single points on r²SCAN's deciding structures, on 31 k-points, scaled to their own volume of Cu: PBEsol (510 eV, lengths × 0.9964) and RPBE (510 eV, lengths × 1.0269). Lengths, charges and moments are r²SCAN's. A route is a chain of hops that carries O on without end, at least partly along the named direction, and its migration barrier is its highest point over that defect's lowest form. Each activation energy counts from the lowest state in its own cell, so where the interface binds the mover it can have a higher one than the crystal and still carry more. An activation energy adds the cost of forming that defect from the lowest state of O in the same cell, with the host's atoms taken from or given to the perfect crystal. O was made to travel only as an interstitial.", "known_errors": "In random cases without a gap, a second search, twice as hard and on another potential, changed the easiest direction's value by 0.03 eV on average (2% of the mean value), and by over 0.1 eV in 4 of 32, and the other direction's by 0.02 eV on average (1% of the mean value), and by over 0.1 eV in 3 of 32. In tests, mostly of metals' grain boundaries, a new search in a cell of about twice the area changed the easiest direction's value by 0.15 eV on average (8% of the mean value), and by over 0.1 eV in 7 of 12, and the other direction's by 0.13 eV on average (6% of the mean value), and by over 0.1 eV in 3 of 11. One ordered boundary or interface at 0 K isn't a real one, which is more disordered and has many routes.", "lab_check": "This sort missed its lab check, of activation energies along wires' interfaces. Differences between liners or caps were off by 0.39 eV, or 128% of their measured size. Real liners and caps are often amorphous, and ours are crystals.", "clean_interface": {"method": "r²SCAN", "surface_cells_of_wire_and_partner": [14, 10], "angle_between_their_shortest_lattice_vectors_deg": 10.2, "wire_strain_percent": 0, "partner_principal_strains_percent": [3.1, -2.7], "wire_thickness_A": 14.7, "partner_thickness_A": 9.2, "wire_atoms_in_a_full_layer": 14, "wire_atoms_added_at_the_interface": 0, "wires_outer_layers": [{"atoms": 14, "spacing_from_the_partners_first_layer_A": 2.31}], "pairs_across_the_interface": {"Cu-Ta": {"shortest_A": 2.53, "within_3.62_A": {"pairs_per_nm2": 58.1, "mean_A": 2.99}}}, "work_of_separation_J_m2": 3.49, "work_of_parting_one_layer_within_the_wire_J_m2": 3.08, "found_by": "learned potentials' searches over translations and the number of the wire's atoms, with the lowest forms relaxed in r²SCAN. The orientation and termination were chosen, and the interface was kept sharp."}, "in_the_perfect_crystal": [{"defect": "O on a site", "searched": {"PET-MAD": {"starts": 5, "forms": 1}, "r²SCAN": {"forms": 1}}, "forms": [{"form": "A", "O": {"neighbours_A": {"Cu": [2.0, 2.0, 2.0, 2.0]}, "next_atom_beyond_those_A": 2.66, "Voronoi_volume_A3": 10.8, "from_the_nearest_Cu_site_A": 0.98, "Bader_charge_e": -1.06}, "over_the_lowest_form_eV": {"r²SCAN": 0.0}}], "lowest_form_over_the_lowest_state_of_O_here_eV": {"r²SCAN": 0.28, "PBEsol": 0.25, "RPBE": 0.21}}, {"defect": "O as an interstitial", "searched": {"PET-MAD": {"starts": 23, "forms": 2, "paths": 8}, "r²SCAN": {"forms": 2, "paths": 1}}, "forms": [{"form": "A", "O": {"neighbours_A": {"Cu": [1.96, 1.96, 1.96, 1.97, 1.97, 1.97]}, "next_atom_beyond_those_A": 3.13, "Voronoi_volume_A3": 7.6, "Bader_charge_e": -1.17}, "over_the_lowest_form_eV": {"r²SCAN": 0.0}}, {"form": "B", "O": {"neighbours_A": {"Cu": [1.85, 1.85, 1.85, 1.85]}, "next_atom_beyond_those_A": 2.99, "Voronoi_volume_A3": 9.1, "Bader_charge_e": -1.09}, "over_the_lowest_form_eV": {"r²SCAN": 0.46}}], "lowest_form_over_the_lowest_state_of_O_here_eV": {"r²SCAN": 0.0, "PBEsol": 0.0, "RPBE": 0.0}, "main_hops": [{"hop": 1, "between_forms": ["A", "B"], "atoms_that_move_A": [["O", 1.54]], "O_at_the_top": {"neighbours_A": {"Cu": [1.84, 1.84, 1.85, 2.1]}, "next_atom_beyond_those_A": 2.49, "Voronoi_volume_A3": 8.6, "Bader_charge_e": -1.1}, "top_over_its_two_ends_eV": {"r²SCAN": [0.59, 0.14]}, "top_over_the_lowest_form_eV": {"r²SCAN": 0.59}}], "lowest_route_in_any_direction": {"hops_in_a_repeat": 2, "repeat_A": 2.53, "highest_hop": 1, "migration_barrier_eV": {"r²SCAN": 0.59, "PBEsol": 0.57, "RPBE": 0.47}}}], "at_the_interface": [{"defect": "O on a site", "searched": {"PET-MAD": {"starts": 44, "forms": 31}, "r²SCAN": {"forms": 2}}, "forms": [{"form": "A", "O": {"height_A": 1.27, "neighbours_A": {"Ta": [2.04, 2.05, 2.11, 2.25, 2.28]}, "next_atom_beyond_those_A": 2.71, "Voronoi_volume_A3": 11.1, "from_the_nearest_Cu_site_A": 2.49, "Bader_charge_e": -1.4}, "over_the_lowest_form_eV": {"r²SCAN": 0.0}}], "lowest_form_over_the_lowest_state_of_O_here_eV": {"r²SCAN": 0.62, "PBEsol": 0.7, "RPBE": 0.67}}, {"defect": "O as an interstitial", "searched": {"PET-MAD": {"starts": 210, "forms": 72, "paths": 103}, "r²SCAN": {"forms": 5, "paths": 3}}, "forms": [{"form": "A", "O": {"height_A": 1.32, "neighbours_A": {"Ta": [2.05, 2.05, 2.1, 2.23, 2.26]}, "next_atom_beyond_those_A": 2.85, "Voronoi_volume_A3": 11.1, "Bader_charge_e": -1.39}, "over_the_lowest_form_eV": {"r²SCAN": 0.0}}, {"form": "B", "O": {"height_A": 1.32, "neighbours_A": {"Ta": [2.05, 2.05, 2.1, 2.23, 2.26]}, "next_atom_beyond_those_A": 2.92, "Voronoi_volume_A3": 11.1, "Bader_charge_e": -1.39}, "over_the_lowest_form_eV": {"r²SCAN": 0.02}}, {"form": "C", "O": {"height_A": 1.31, "neighbours_A": {"Ta": [2.05, 2.05, 2.1, 2.24, 2.25]}, "next_atom_beyond_those_A": 2.92, "Voronoi_volume_A3": 11.1, "Bader_charge_e": -1.39}, "over_the_lowest_form_eV": {"r²SCAN": 0.03}}], "lowest_form_over_the_lowest_state_of_O_here_eV": {"r²SCAN": 0.0, "PBEsol": 0.0, "RPBE": 0.0}, "main_hops": [{"hop": 1, "between_forms": ["B", "A"], "atoms_that_move_A": [["O", 2.77]], "O_at_the_top": {"height_A": 1.9, "neighbours_A": {"Ta": [1.95, 1.95, 2.11, 2.13]}, "next_atom_beyond_those_A": 3.05, "Voronoi_volume_A3": 12.3, "Bader_charge_e": -1.37}, "top_over_its_two_ends_eV": {"r²SCAN": [1.23, 1.25]}, "top_over_the_lowest_form_eV": {"r²SCAN": 1.25}}, {"hop": 2, "between_forms": ["A", "C"], "atoms_that_move_A": [["O", 3.25]], "O_at_the_top": {"height_A": 1.89, "neighbours_A": {"Ta": [1.96, 1.96, 2.13, 2.14]}, "next_atom_beyond_those_A": 3.0, "Voronoi_volume_A3": 12.3, "Bader_charge_e": -1.36}, "top_over_its_two_ends_eV": {"r²SCAN": [1.3, 1.27]}, "top_over_the_lowest_form_eV": {"r²SCAN": 1.3}}, {"hop": 3, "between_forms": ["B", "C"], "atoms_that_move_A": [["O", 3.54]], "O_at_the_top": {"height_A": 2.06, "neighbours_A": {"Ta": [1.95, 1.96, 2.06, 2.07]}, "next_atom_beyond_those_A": 3.11, "Voronoi_volume_A3": 11.7, "Bader_charge_e": -1.37}, "top_over_its_two_ends_eV": {"r²SCAN": [1.78, 1.76]}, "top_over_the_lowest_form_eV": {"r²SCAN": 1.8}}], "lowest_route_along_[-101]": {"hops_in_a_repeat": 3, "repeat_A": {"[-101]": 7.58, "[1-21]": 4.38}, "highest_hop": 3, "migration_barrier_eV": {"r²SCAN": 1.8, "PBEsol": 1.75, "RPBE": 1.53}}, "lowest_route_along_[1-21]": {"hops_in_a_repeat": 3, "repeat_A": {"[-101]": 7.58, "[1-21]": 4.38}, "highest_hop": 3, "migration_barrier_eV": {"r²SCAN": 1.8, "PBEsol": 1.75, "RPBE": 1.53}}}], "result": {"in the perfect crystal": {"carried_in_r²SCAN_by": "O as an interstitial", "activation_energy_eV": {"r²SCAN": 0.59, "PBEsol": 0.57, "RPBE": 0.47}}, "along [-101]": {"carried_in_r²SCAN_by": "O as an interstitial", "activation_energy_eV": {"r²SCAN": 1.8, "PBEsol": 1.75, "RPBE": 1.53}}, "along [1-21]": {"carried_in_r²SCAN_by": "O as an interstitial", "activation_energy_eV": {"r²SCAN": 1.8, "PBEsol": 1.75, "RPBE": 1.53}}, "segregation_energy_eV_negative_if_bound": {"r²SCAN": -4.23, "PBEsol": -4.3, "RPBE": -4.04}, "easiest_top_over_the_lowest_state_in_the_perfect_crystal_eV": {"r²SCAN": -2.43, "PBEsol": -2.55, "RPBE": -2.51}, "easiest_direction_less_the_perfect_crystal_eV": {"r²SCAN": 1.2, "PBEsol": 1.18, "RPBE": 1.06}, "agreement": "The methods agree on the sign. In r²SCAN, PBEsol and RPBE the activation energy is higher along the interface. They span 0.14 eV, or 12% of the largest.", "with_the_segregation_energy_counted": {"about": "That difference plus the segregation energy is the change in the activation energy of the flux of O, while it's dilute and in equilibrium with the perfect crystal. A strongly bound one soon fills its sites, and then gains less.", "easiest_direction_less_the_perfect_crystal_eV": {"r²SCAN": -3.03, "PBEsol": -3.12, "RPBE": -2.98}, "agreement": "The methods agree on the sign. In r²SCAN, PBEsol and RPBE that flux has a lower activation energy along the interface. They span 0.14 eV, or 4% of the largest."}, "log10_rates": {"about": "The common logarithm of (kT/h) exp(−E/kT), per second, with that activation energy as E. The prefactor is assumed, and entropies and correlation are left out, so it may be off by a few powers of ten.", "at_100_C": {"easiest direction": {"r²SCAN": -11.4, "PBEsol": -10.7, "RPBE": -7.8, "spread": 3.6}, "perfect crystal": {"r²SCAN": 4.9, "PBEsol": 5.2, "RPBE": 6.5, "spread": 1.6}}, "at_400_C": {"easiest direction": {"r²SCAN": -0.3, "PBEsol": 0.0, "RPBE": 1.7, "spread": 2.0}, "perfect crystal": {"r²SCAN": 8.7, "PBEsol": 8.9, "RPBE": 9.6, "spread": 0.9}}}}, "structures": {"of": "O as an interstitial, at the interface, relaxed in r²SCAN", "cell_A": [[7.5846, 4.379, 0.0], [-2.5282, 8.7579, 0.0], [0.9129, 1.7468, 23.9855]], "interface_at_z_A": 11.99, "symbols": "Cu Cu Cu Cu Cu Cu Cu Cu Cu Cu Cu Cu Cu Cu Ta Ta Ta Ta Ta Ta Ta Ta Ta Ta Cu Cu Cu Cu Cu Cu Cu Cu Cu Cu Cu Cu Cu Cu Cu Cu Cu Cu Cu Cu Cu Cu Cu Cu Cu Cu Cu Cu Cu Cu Cu Cu Cu Cu Cu Cu Cu Cu Cu Cu Cu Cu Cu Cu Cu Cu Cu Cu Cu Cu Cu Cu Cu Cu Cu Cu Cu Cu Cu Cu Cu Cu Cu Cu Cu Cu Cu Cu Cu Cu Cu Cu Cu Cu Cu Cu Cu Cu Cu Cu Cu Cu Cu Cu Ta Ta Ta Ta Ta Ta Ta Ta Ta Ta Ta Ta Ta Ta Ta Ta Ta Ta Ta Ta Ta Ta Ta Ta Ta Ta Ta Ta Ta Ta O", "lowest_form_A": [[4.9, 8.84, 22.41], [6.29, 11.15, 22.4], [5.03, 13.2, 22.3], [6.22, 6.82, 22.32], [1.11, 6.77, 22.62], [0.08, 9.01, 22.3], [1.11, 2.26, 22.24], [7.39, 9.02, 22.46], [2.48, 8.84, 22.6], [1.38, 11.19, 22.22], [2.27, 4.45, 22.22], [3.82, 10.99, 22.42], [5.09, 4.63, 22.24], [3.55, 6.62, 22.31], [3.62, 4.77, 20.0], [0.04, 10.9, 20.0], [2.33, 9.19, 20.1], [1.36, 6.51, 20.11], [0.34, 3.87, 20.05], [6.9, 5.65, 20.02], [3.34, 11.82, 20.03], [-0.98, 8.27, 20.04], [5.62, 10.02, 20.08], [4.63, 7.39, 20.05], [5.36, 6.43, 0.5], [-0.98, 4.24, 0.6], [5.41, 10.85, 0.44], [6.64, 4.25, 0.39], [1.57, 4.22, 0.5], [0.3, 6.46, 0.6], [-0.92, 8.68, 0.36], [0.3, 2.05, 0.41], [2.85, 6.39, 0.55], [1.58, 8.66, 0.5], [2.86, 2.1, 0.33], [4.13, 8.61, 0.51], [2.86, 10.82, 0.41], [4.11, 4.26, 0.4], [6.7, 5.72, 2.5], [0.36, 3.52, 2.56], [-0.93, 5.72, 2.6], [5.44, 12.3, 2.47], [2.91, 3.53, 2.49], [1.61, 5.7, 2.59], [0.35, 7.93, 2.56], [1.65, 1.36, 2.45], [4.15, 5.7, 2.55], [2.87, 7.9, 2.56], [1.64, 10.12, 2.49], [5.39, 7.89, 2.6], [4.15, 10.1, 2.51], [5.44, 3.54, 2.47], [1.65, 7.17, 4.63], [2.93, 9.36, 4.58], [4.22, 2.82, 4.54], [2.92, 4.99, 4.6], [5.43, 9.36, 4.64], [4.21, 11.56, 4.54], [5.47, 5.0, 4.56], [4.17, 7.16, 4.63], [-0.87, 7.18, 4.62], [0.44, 0.63, 4.52], [6.71, 7.18, 4.6], [0.42, 9.39, 4.57], [1.69, 2.81, 4.55], [0.38, 4.98, 4.64], [2.94, 6.44, 6.71], [4.21, 8.61, 6.71], [2.99, 10.82, 6.6], [4.24, 4.28, 6.61], [6.74, 8.64, 6.7], [5.49, 10.82, 6.68], [6.8, 4.28, 6.56], [5.49, 6.46, 6.66], [0.42, 6.44, 6.71], [-0.8, 8.66, 6.63], [0.46, 2.1, 6.59], [1.71, 8.62, 6.66], [2.99, 2.09, 6.6], [1.69, 4.27, 6.65], [4.28, 5.74, 8.74], [5.54, 7.91, 8.8], [4.24, 10.04, 8.73], [3.06, 12.31, 8.55], [0.49, 3.55, 8.71], [-0.81, 5.73, 8.8], [5.55, 12.3, 8.66], [6.84, 5.75, 8.6], [1.73, 5.71, 8.81], [0.48, 7.92, 8.75], [1.75, 1.39, 8.66], [2.99, 7.86, 8.83], [1.75, 10.09, 8.64], [3.0, 3.58, 8.65], [5.7, 4.99, 10.62], [6.95, 7.11, 10.76], [5.55, 9.44, 10.96], [4.27, 11.5, 10.65], [1.88, 2.9, 10.81], [0.47, 4.92, 10.86], [-0.79, 7.26, 10.84], [5.58, 13.73, 10.72], [3.2, 5.06, 10.94], [1.65, 7.1, 10.91], [0.45, 9.51, 10.73], [4.42, 7.23, 10.98], [2.86, 9.3, 10.88], [1.85, 11.64, 10.52], [6.15, 7.82, 13.14], [5.15, 5.16, 13.12], [5.23, 12.3, 13.03], [3.98, 9.65, 13.19], [2.98, 6.98, 13.18], [1.88, 4.41, 13.15], [0.92, 1.79, 13.08], [1.32, 11.22, 12.97], [0.63, 8.57, 13.13], [-0.39, 6.0, 13.17], [0.27, 3.9, 15.45], [6.87, 5.66, 15.4], [-0.96, 8.26, 15.46], [5.59, 10.02, 15.48], [4.58, 7.4, 15.45], [3.56, 4.77, 15.44], [0.01, 10.89, 15.43], [3.31, 11.78, 15.41], [2.29, 9.14, 15.45], [1.31, 6.52, 15.48], [1.95, 4.35, 17.75], [0.93, 1.71, 17.72], [0.68, 8.7, 17.77], [-0.33, 6.07, 17.81], [6.23, 7.83, 17.77], [5.24, 5.2, 17.73], [1.68, 11.34, 17.74], [4.99, 12.22, 17.76], [3.96, 9.61, 17.79], [2.96, 6.98, 17.79], [3.27, 11.76, 13.31]], "top_of_the_easiest_route_A": [[4.9, 8.84, 22.41], [6.29, 11.15, 22.4], [5.03, 13.2, 22.3], [6.22, 6.82, 22.32], [1.11, 6.77, 22.62], [0.08, 9.01, 22.3], [1.11, 2.26, 22.24], [7.39, 9.02, 22.46], [2.48, 8.84, 22.6], [1.38, 11.19, 22.22], [2.27, 4.45, 22.22], [3.82, 10.99, 22.42], [5.09, 4.63, 22.24], [3.55, 6.62, 22.31], [3.62, 4.77, 20.0], [0.04, 10.9, 20.0], [2.33, 9.19, 20.1], [1.36, 6.51, 20.11], [0.34, 3.87, 20.05], [6.9, 5.65, 20.02], [3.34, 11.82, 20.03], [-0.98, 8.27, 20.04], [5.62, 10.02, 20.08], [4.63, 7.39, 20.05], [5.32, 6.44, 0.5], [-1.02, 4.26, 0.59], [5.36, 10.86, 0.45], [6.6, 4.26, 0.39], [1.54, 4.23, 0.5], [0.26, 6.48, 0.59], [-0.96, 8.69, 0.37], [0.26, 2.06, 0.41], [2.82, 6.4, 0.55], [1.54, 8.67, 0.5], [2.82, 2.11, 0.33], [4.09, 8.62, 0.51], [2.82, 10.83, 0.41], [4.08, 4.27, 0.39], [6.63, 5.74, 2.49], [0.29, 3.54, 2.54], [-1.0, 5.74, 2.59], [5.36, 12.33, 2.48], [2.84, 3.56, 2.48], [1.54, 5.73, 2.57], [0.28, 7.95, 2.56], [1.58, 1.38, 2.45], [4.09, 5.73, 2.54], [2.8, 7.92, 2.56], [1.56, 10.14, 2.5], [5.32, 7.92, 2.58], [4.08, 10.12, 2.51], [5.37, 3.56, 2.47], [1.54, 7.21, 4.62], [2.82, 9.39, 4.59], [4.11, 2.84, 4.54], [2.83, 5.03, 4.57], [5.32, 9.4, 4.62], [4.1, 11.59, 4.55], [5.38, 5.03, 4.54], [4.07, 7.21, 4.61], [-0.98, 7.22, 4.62], [0.33, 0.66, 4.53], [6.62, 7.22, 4.58], [0.3, 9.41, 4.58], [1.59, 2.84, 4.54], [0.28, 5.03, 4.61], [2.81, 6.5, 6.66], [4.07, 8.66, 6.7], [2.84, 10.86, 6.61], [4.12, 4.33, 6.57], [6.6, 8.7, 6.66], [5.34, 10.86, 6.69], [6.66, 4.31, 6.57], [5.37, 6.52, 6.61], [0.28, 6.5, 6.7], [-0.96, 8.69, 6.66], [0.34, 2.14, 6.57], [1.56, 8.68, 6.68], [2.85, 2.13, 6.62], [1.57, 4.33, 6.6], [4.12, 5.83, 8.64], [5.39, 7.99, 8.76], [4.08, 10.1, 8.77], [2.85, 12.34, 8.56], [0.33, 3.62, 8.63], [-0.96, 5.8, 8.79], [5.34, 12.33, 8.73], [6.68, 5.79, 8.56], [1.57, 5.79, 8.75], [0.3, 7.99, 8.78], [1.56, 1.43, 8.67], [2.83, 7.94, 8.83], [1.57, 10.16, 8.7], [2.84, 3.66, 8.59], [5.47, 5.06, 10.51], [6.78, 7.16, 10.66], [5.46, 9.56, 10.96], [3.91, 11.54, 10.75], [1.65, 2.98, 10.68], [0.35, 4.98, 10.81], [-0.98, 7.36, 10.88], [5.32, 13.76, 10.8], [3.01, 5.22, 10.79], [1.48, 7.17, 10.9], [0.21, 9.59, 10.79], [4.31, 7.36, 10.95], [2.64, 9.37, 10.9], [1.52, 11.77, 10.58], [6.27, 7.8, 13.09], [5.08, 5.18, 13.0], [4.92, 11.9, 13.05], [3.96, 9.4, 13.16], [2.94, 6.91, 13.16], [2.0, 4.4, 13.07], [1.09, 1.86, 13.02], [1.74, 11.24, 13.06], [0.81, 8.62, 13.12], [-0.32, 6.04, 13.14], [0.33, 3.86, 15.4], [6.83, 5.66, 15.45], [-0.9, 8.21, 15.48], [5.62, 9.99, 15.45], [4.61, 7.37, 15.46], [3.63, 4.75, 15.42], [0.13, 10.92, 15.44], [3.29, 11.68, 15.46], [2.34, 9.09, 15.5], [1.34, 6.47, 15.49], [1.96, 4.33, 17.72], [0.96, 1.69, 17.7], [0.71, 8.69, 17.81], [-0.32, 6.07, 17.78], [6.27, 7.82, 17.74], [5.23, 5.2, 17.75], [1.7, 11.32, 17.74], [4.99, 12.21, 17.73], [3.99, 9.58, 17.79], [2.97, 6.95, 17.8], [8.0, 4.72, 14.05]]}, "run_times": ["search for forms and paths on the learned potential PET-MAD, 13 runs (108 to 139 atoms): 1 to 647 s each on 8 vCPUs (AMD EPYC, AMD EPYC 9755, Intel Xeon).", "search for forms and paths on the learned potential PET-MAD, 2 runs (138 to 139 atoms): 27 to 2,259 s each on 16 vCPUs (Intel Xeon, Intel Xeon 6975P-C).", "r²SCAN relaxations of forms, paths and saddles in the DFT code, 10 runs (138 to 139 atoms): 529 to 4,000 s each on 16 vCPUs (AMD EPYC, Intel Xeon).", "force constants on the learned potential PET-MAD, from which DFT's optimiser starts (138 atoms): 59 s on 8 vCPUs (AMD EPYC 9755).", "r²SCAN relaxations of forms, paths and saddles in the DFT code (138 atoms): 19 s on one H100.", "r²SCAN single point, with a search for lower electronic states, in the DFT code, 12 runs (108 to 139 atoms): 37 to 75 s each on one H100.", "PBEsol stresses of the perfect crystal, for its lattice, in the DFT code (1 atoms): 4 s on 16 vCPUs (AMD EPYC).", "PBEsol single point, with a search for lower electronic states, in the DFT code, 8 runs (108 to 139 atoms): 23 to 39 s each on one H100.", "RPBE stresses of the perfect crystal, for its lattice, in the DFT code (1 atoms): 5 s on 16 vCPUs (AMD EPYC).", "RPBE single point, with a search for lower electronic states, in the DFT code, 8 runs (108 to 139 atoms): 26 to 41 s each on one H100.", "r²SCAN relaxations of forms, paths and saddles in the DFT code, 4 runs (108 to 109 atoms): 211 to 590 s each on 8 vCPUs (AMD EPYC, Intel Xeon).", "r²SCAN single point, with a search for lower electronic states, in the DFT code (108 atoms): 441 s on 16 vCPUs (AMD EPYC).", "PBEsol single point, with a search for lower electronic states, in the DFT code (108 atoms): 281 s on 16 vCPUs (AMD EPYC).", "RPBE single point, with a search for lower electronic states, in the DFT code (108 atoms): 298 s on 16 vCPUs (AMD EPYC)."]}